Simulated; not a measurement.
{"subject": "Diffusion of Sn along the Σ5 (210)[001] symmetric tilt boundary of Ir (fcc)", "series": ["Solutes and the host's own atoms diffusing along the Σ5 (210)[001] symmetric tilt boundary of Ir (fcc), in which the moving element changes", "Diffusion of Sn along grain boundaries of Ir (fcc), in which the boundary changes", "Diffusion of Sn along the Σ5 (210)[001] symmetric tilt boundary of metals, in which the host changes"], "method": "Plane-wave PAW r²SCAN, at a cutoff of 570 eV, with no spin–orbit coupling, zero-point energy, tunnelling or entropy. The periodic cell has 150 sites and one defect, 8.6 Å from its images. Its size is fixed, as are the atoms at its second boundary, 13.3 Å away. The perfect crystal's cell has 108 sites, and meshes that are about as dense. A learned potential proposed the defect's forms and the hops between them, some of several atoms at once, within about 4.5 Å of the boundary. An optimiser of ours then relaxed on r²SCAN's forces the forms that might be lowest, and the forms and saddles of the lowest routes, aiming at 0.03 eV/Å, on 5 k-points and with a Gaussian smearing of 0.25 eV. Those runs had no spin. It passed by those of the host's hops that the potential, corrected by the case's DFT results, put about 0.3 eV or more under their route's top. Hops in which atoms pass from site to site in a ring round the cell were left out. Each relaxed hop was traced from end to end, in steps that move no atom by more than about 1 Å, so a short one may have no points but its ends and its top. No frequencies were calculated. Each energy is a single point on 25 k-points, with a search for lower electronic states, extrapolated from a smearing of 0.15 eV. There the program solves a few k-points and interpolates to the rest, and the search's trials take a coarser mesh. The other methods are such single points on r²SCAN's deciding structures, on 25 k-points, scaled to their own volume of Ir: PBEsol (330 eV, lengths × 0.9959) and RPBE (330 eV, lengths × 1.011). Lengths, charges and moments are r²SCAN's. A route is a chain of hops that carries Sn on without end, at least partly along the named direction, and its migration barrier is its highest point over that defect's lowest form. A guest and its vacancy or extra atom travel together, within about half the cell's width, so routes on which they part are left out. Each activation energy counts from the lowest state in its own cell, so where the boundary binds the mover it can have a higher one than the crystal and still carry more. An activation energy adds the cost of forming that defect from the lowest state of Sn in the same cell, with the host's atoms taken from or given to the perfect crystal.", "known_errors": "In random cases without a gap, a second search, twice as hard and on another potential, changed the easiest direction's value by 0.03 eV on average (2% of the mean value), and by over 0.1 eV in 4 of 32, and the other direction's by 0.02 eV on average (1% of the mean value), and by over 0.1 eV in 3 of 32. In tests, mostly of metals' grain boundaries, a new search in a cell of about twice the area changed the easiest direction's value by 0.15 eV on average (8% of the mean value), and by over 0.1 eV in 7 of 12, and the other direction's by 0.13 eV on average (6% of the mean value), and by over 0.1 eV in 3 of 11. One ordered boundary or interface at 0 K isn't a real one, which is more disordered and has many routes.", "lab_check": "This sort missed its lab check, of activation energies in metals. Differences between guests in one metal were off by 0.41 eV, or 148% of their measured size. Differences between metals' self-diffusion were off by 0.50 eV, or 54% of their measured size. Most guests' measurements are of the triple product, which includes segregation, and were compared with the route's top over the guest in the perfect crystal. The median of three of our higher-energy boundaries stood for a polycrystal. Each was taken in its easiest direction, though a real polycrystal needs the harder ones too.", "clean_boundary": {"method": "r²SCAN", "crystal": "fcc", "sigma": 5, "disorientation_deg": 36.87, "energy_J_m2": 1.634, "excess_volume_A": 0.4, "work_of_separation_J_m2": 5.07, "roomiest_hole_radius_A": 2.25, "roomiest_hole_radius_in_the_bulk_A": 1.92, "repeat_in_coincidence_cells": 1, "found_by": "A search of 5,099 trials on interatomic potentials, ranked by the learned PET-MAD, varied the grains' slide, the boundary's number of atoms and its repeat, at the crystal's composition. r²SCAN relaxed the lowest candidates, and this is the lowest of those that ended soundly, or the simplest that ties with it."}, "in_the_perfect_crystal": [{"defect": "Sn on a site", "searched": {"PET-MAD": {"starts": 5, "forms": 1}, "r²SCAN": {"forms": 1}}, "forms": [{"form": "A", "Sn": {"neighbours_A": {"Ir": [2.76, 2.76, 2.76, 2.76, 2.76, 2.76, 2.76, 2.76, 2.76, 2.76, 2.76, 2.76]}, "next_atom_beyond_those_A": 3.84, "Voronoi_volume_A3": 14.9, "from_the_nearest_Ir_site_A": 0.0, "Bader_charge_e": 1.2}, "over_the_lowest_form_eV": {"r²SCAN": 0.0}}], "lowest_form_over_the_lowest_state_of_Sn_here_eV": {"r²SCAN": 0.0, "PBEsol": 0.0, "RPBE": 0.0}}, {"defect": "Sn in place of Ir, with one Ir vacancy", "searched": {"PET-MAD": {"starts": 20, "forms": 4, "paths": 8}, "r²SCAN": {"forms": 2, "paths": 2}}, "forms": [{"form": "A", "Sn": {"neighbours_A": {"Ir": [2.68, 2.68, 2.68, 2.68, 2.76, 2.76, 2.85, 2.85, 2.85, 2.85, 2.92]}, "next_atom_beyond_those_A": 3.67, "Voronoi_volume_A3": 16.5, "from_the_nearest_Ir_site_A": 0.2, "Bader_charge_e": 1.15}, "emptiest_Ir_site_before_it_was_emptied": {"neighbours_A": {"Ir": [2.72, 2.72, 2.72, 2.72, 2.72, 2.72, 2.72, 2.72, 2.72, 2.72, 2.72, 2.72]}, "next_atom_beyond_those_A": 3.84, "Voronoi_volume_A3": 14.2}, "nearest_atom_to_that_site_now_A": 2.52, "Sn_to_that_A": 2.52, "over_the_lowest_form_eV": {"r²SCAN": 0.0}}, {"form": "B", "Sn": {"neighbours_A": {"Ir": [2.75, 2.76, 2.76, 2.76, 2.76, 2.77, 2.77, 2.77, 2.77, 2.77, 2.78, 2.78]}, "next_atom_beyond_those_A": 3.83, "Voronoi_volume_A3": 15.0, "from_the_nearest_Ir_site_A": 0.01, "Bader_charge_e": 1.18}, "emptiest_Ir_site_before_it_was_emptied": {"neighbours_A": {"Ir": [2.72, 2.72, 2.72, 2.72, 2.72, 2.72, 2.72, 2.72, 2.72, 2.72, 2.72, 2.72]}, "next_atom_beyond_those_A": 3.84, "Voronoi_volume_A3": 14.2}, "nearest_atom_to_that_site_now_A": 2.64, "Sn_to_that_A": 4.7, "over_the_lowest_form_eV": {"r²SCAN": 0.46}}], "lowest_form_over_the_lowest_state_of_Sn_here_eV": {"r²SCAN": 1.21, "PBEsol": 1.41, "RPBE": 1.12}, "main_hops": [{"hop": 1, "between_forms": ["A", "A"], "atoms_that_move_A": [["Sn", 2.32]], "Sn_at_the_top": {"neighbours_A": {"Ir": [2.5, 2.51, 2.51, 2.51]}, "next_atom_beyond_those_A": 3.02, "Voronoi_volume_A3": 18.4, "Bader_charge_e": 1.15}, "top_over_its_two_ends_eV": {"r²SCAN": [0.81, 0.81]}, "top_over_the_lowest_form_eV": {"r²SCAN": 0.81}}, {"hop": 2, "between_forms": ["A", "B"], "atoms_that_move_A": [["Ir", 2.61]], "Ir_at_the_top": {"neighbours_A": {"Ir": [2.48, 2.49, 2.49, 2.5, 2.87, 2.91, 2.94, 2.95]}, "next_atom_beyond_those_A": 3.42, "Voronoi_volume_A3": 17.7, "Bader_charge_e": 0.06}, "top_over_its_two_ends_eV": {"r²SCAN": [2.67, 2.21]}, "top_over_the_lowest_form_eV": {"r²SCAN": 2.67}}], "lowest_route_in_any_direction": {"hops_in_a_repeat": 7, "repeat_A": 2.72, "highest_hop": 2, "migration_barrier_eV": {"r²SCAN": 2.67, "PBEsol": 2.8, "RPBE": 2.5}}}, {"defect": "Sn as an interstitial, or on a site beside an interstitial Ir atom", "not_calculated": "The learned potential put this defect's forms, and any routes that it found, over 1 eV above another's."}], "at_the_boundary": [{"defect": "Sn on a site", "searched": {"PET-MAD": {"starts": 26, "forms": 10}, "r²SCAN": {"forms": 1}}, "forms": [{"form": "A", "Sn": {"height_A": 0.03, "neighbours_A": {"Ir": [2.83, 2.84, 2.86, 2.86, 2.86, 2.86, 2.91, 2.91, 2.92, 2.92, 2.97, 2.97]}, "next_atom_beyond_those_A": 3.84, "Voronoi_volume_A3": 17.8, "from_the_nearest_Ir_site_A": 0.03, "Bader_charge_e": 1.05}, "over_the_lowest_form_eV": {"r²SCAN": 0.0}}], "lowest_form_over_the_lowest_state_of_Sn_here_eV": {"r²SCAN": 0.0, "PBEsol": 0.0, "RPBE": 0.0}}, {"defect": "Sn in place of Ir, with one Ir vacancy", "searched": {"PET-MAD": {"starts": 224, "forms": 223, "paths": 1122}, "r²SCAN": {"forms": 25, "paths": 20, "further_tops_looked_at": 34}}, "forms": [{"form": "A", "Sn": {"height_A": 0.36, "neighbours_A": {"Ir": [2.66, 2.71, 2.71]}, "next_atom_beyond_those_A": 3.0, "Voronoi_volume_A3": 20.5, "from_the_nearest_Ir_site_A": 0.87, "Bader_charge_e": 1.05}, "emptiest_Ir_site_before_it_was_emptied": {"height_A": 1.17, "neighbours_A": {"Ir": [2.41, 2.62, 2.62, 2.62, 2.64, 2.69, 2.69, 2.83, 2.85, 2.85]}, "next_atom_beyond_those_A": 3.68, "Voronoi_volume_A3": 14.9}, "nearest_atom_to_that_site_now_A": 1.53, "Sn_to_that_A": 1.53, "over_the_lowest_form_eV": {"r²SCAN": 0.0}}, {"form": "B", "Sn": {"height_A": 0.28, "neighbours_A": {"Ir": [2.65, 2.7, 2.7]}, "next_atom_beyond_those_A": 3.02, "Voronoi_volume_A3": 20.6, "from_the_nearest_Ir_site_A": 0.9, "Bader_charge_e": 1.05}, "emptiest_Ir_site_before_it_was_emptied": {"height_A": 1.23, "neighbours_A": {"Ir": [2.41, 2.62, 2.62, 2.63, 2.64, 2.69, 2.69, 2.81, 2.87, 2.87]}, "next_atom_beyond_those_A": 3.68, "Voronoi_volume_A3": 15.0}, "nearest_atom_to_that_site_now_A": 1.51, "Sn_to_that_A": 1.51, "over_the_lowest_form_eV": {"r²SCAN": 0.0}}, {"form": "C", "Sn": {"height_A": 1.19, "neighbours_A": {"Ir": [2.58, 2.68, 2.73, 2.86, 2.92, 2.93, 3.04, 3.07, 3.12, 3.22]}, "next_atom_beyond_those_A": 3.47, "Voronoi_volume_A3": 19.0, "from_the_nearest_Ir_site_A": 0.98, "Bader_charge_e": 1.07}, "emptiest_Ir_site_before_it_was_emptied": {"height_A": 1.23, "neighbours_A": {"Ir": [2.41, 2.62, 2.62, 2.63, 2.64, 2.69, 2.69, 2.81, 2.87, 2.87]}, "next_atom_beyond_those_A": 3.68, "Voronoi_volume_A3": 15.0}, "nearest_atom_to_that_site_now_A": 1.94, "Sn_to_that_A": 1.94, "over_the_lowest_form_eV": {"r²SCAN": 0.67}}, {"form": "D", "Sn": {"height_A": 1.72, "neighbours_A": {"Ir": [2.64, 2.64, 2.77, 2.84, 2.84, 2.88, 2.88, 2.9, 2.9, 2.96]}, "next_atom_beyond_those_A": 3.56, "Voronoi_volume_A3": 17.9, "from_the_nearest_Ir_site_A": 0.22, "Bader_charge_e": 1.06}, "emptiest_Ir_site_before_it_was_emptied": {"height_A": 2.81, "neighbours_A": {"Ir": [2.62, 2.62, 2.71, 2.71, 2.71, 2.72, 2.73, 2.74, 2.74, 2.74, 2.74, 2.94]}, "next_atom_beyond_those_A": 3.82, "Voronoi_volume_A3": 14.3}, "nearest_atom_to_that_site_now_A": 2.59, "Sn_to_that_A": 2.67, "over_the_lowest_form_eV": {"r²SCAN": 1.29}}, {"form": "E", "Sn": {"height_A": 1.23, "neighbours_A": {"Ir": [2.46, 2.64, 2.67, 2.67, 2.72, 2.75, 2.78, 2.78, 3.0, 3.01]}, "next_atom_beyond_those_A": 3.69, "Voronoi_volume_A3": 16.1, "from_the_nearest_Ir_site_A": 0.1, "Bader_charge_e": 1.07}, "emptiest_Ir_site_before_it_was_emptied": {"height_A": 1.23, "neighbours_A": {"Ir": [2.41, 2.62, 2.62, 2.63, 2.64, 2.69, 2.69, 2.81, 2.87, 2.87]}, "next_atom_beyond_those_A": 3.68, "Voronoi_volume_A3": 15.0}, "nearest_atom_to_that_site_now_A": 2.23, "Sn_to_that_A": 4.62, "over_the_lowest_form_eV": {"r²SCAN": 1.35}}, {"form": "F", "Sn": {"height_A": 1.2, "neighbours_A": {"Ir": [2.46, 2.63, 2.71, 2.72, 2.72, 2.73, 2.84, 2.86, 2.98]}, "next_atom_beyond_those_A": 3.7, "Voronoi_volume_A3": 18.0, "from_the_nearest_Ir_site_A": 0.12, "Bader_charge_e": 1.04}, "emptiest_Ir_site_before_it_was_emptied": {"height_A": 0.02, "neighbours_A": {"Ir": [2.8, 2.8, 2.8, 2.8, 2.81, 2.83, 2.85, 2.85, 2.87, 2.87, 2.92, 2.94]}, "next_atom_beyond_those_A": 3.84, "Voronoi_volume_A3": 16.9}, "nearest_atom_to_that_site_now_A": 2.77, "Sn_to_that_A": 2.77, "over_the_lowest_form_eV": {"r²SCAN": 1.65}}, {"form": "G", "Sn": {"height_A": 1.13, "neighbours_A": {"Ir": [2.47, 2.67, 2.7, 2.7, 2.71, 2.72, 2.81, 2.82, 3.02, 3.03]}, "next_atom_beyond_those_A": 3.69, "Voronoi_volume_A3": 16.4, "from_the_nearest_Ir_site_A": 0.18, "Bader_charge_e": 1.07}, "emptiest_Ir_site_before_it_was_emptied": {"height_A": 1.9, "neighbours_A": {"Ir": [2.63, 2.69, 2.69, 2.73, 2.74, 2.74, 2.75, 2.77, 2.77, 2.8, 2.8]}, "next_atom_beyond_those_A": 3.74, "Voronoi_volume_A3": 15.5}, "nearest_atom_to_that_site_now_A": 2.47, "Sn_to_that_A": 3.93, "over_the_lowest_form_eV": {"r²SCAN": 1.78}}], "lowest_form_over_the_lowest_state_of_Sn_here_eV": {"r²SCAN": 0.24, "PBEsol": 0.26, "RPBE": 0.18}, "main_hops": [{"hop": 1, "between_forms": ["C", "E"], "atoms_that_move_A": [["Ir", 2.45], ["Sn", 1.88]], "Sn_at_the_top": {"height_A": 1.24, "neighbours_A": {"Ir": [2.51, 2.59, 2.59, 2.68, 2.72, 2.84, 2.96, 3.09, 3.14]}, "next_atom_beyond_those_A": 3.43, "Voronoi_volume_A3": 17.3, "Bader_charge_e": 1.08}, "top_over_its_two_ends_eV": {"r²SCAN": [1.54, 0.86]}, "top_over_the_lowest_form_eV": {"r²SCAN": 2.21}}, {"hop": 2, "between_forms": ["A", "G"], "atoms_that_move_A": [["Ir", 2.75], ["Sn", 1.5]], "Sn_at_the_top": {"height_A": 1.0, "neighbours_A": {"Ir": [2.48, 2.66, 2.71, 2.73, 2.8, 2.8, 2.81, 2.91, 2.99, 2.99]}, "next_atom_beyond_those_A": 3.71, "Voronoi_volume_A3": 16.8, "Bader_charge_e": 1.06}, "top_over_its_two_ends_eV": {"r²SCAN": [2.36, 0.58]}, "top_over_the_lowest_form_eV": {"r²SCAN": 2.36}}, {"hop": 3, "between_forms": ["D", "C"], "atoms_that_move_A": [["Ir", 2.59]], "Ir_at_the_top": {"height_A": 1.94, "neighbours_A": {"Ir": [2.45, 2.54, 2.61, 2.72, 2.9, 2.94, 3.04], "Sn": [2.56]}, "next_atom_beyond_those_A": 3.49, "Voronoi_volume_A3": 17.6, "Bader_charge_e": -0.14}, "top_over_its_two_ends_eV": {"r²SCAN": [1.25, 1.87]}, "top_over_the_lowest_form_eV": {"r²SCAN": 2.54}}, {"hop": 4, "between_forms": ["E", "F"], "atoms_that_move_A": [["Ir", 2.75]], "Ir_at_the_top": {"height_A": 0.83, "neighbours_A": {"Ir": [2.35, 2.43, 2.45]}, "next_atom_beyond_those_A": 2.79, "Voronoi_volume_A3": 20.2, "Bader_charge_e": 0.05}, "top_over_its_two_ends_eV": {"r²SCAN": [1.46, 1.16]}, "top_over_the_lowest_form_eV": {"r²SCAN": 2.81}}], "lowest_route_along_[001]": {"hops_in_a_repeat": 10, "repeat_A": {"[001]": 3.85, "[1-20]": 0.0}, "highest_hop": 3, "migration_barrier_eV": {"r²SCAN": 2.54, "PBEsol": 2.72, "RPBE": 2.43}}, "lowest_route_along_[1-20]": {"hops_in_a_repeat": 14, "repeat_A": {"[001]": 1.92, "[1-20]": 4.3}, "highest_hop": 4, "migration_barrier_eV": {"r²SCAN": 2.81, "PBEsol": 3.15, "RPBE": 2.69}}}, {"defect": "Sn as an interstitial, or on a site beside an interstitial Ir atom", "searched": {"PET-MAD": {"starts": 156, "forms": 47, "paths": 895}, "r²SCAN": {"forms": 11, "paths": 10, "further_tops_looked_at": 5}}, "forms": [{"form": "A", "Sn": {"height_A": 0.02, "neighbours_A": {"Ir": [2.82, 2.83, 2.84, 2.86, 2.87, 2.89, 2.89, 2.89, 2.9, 2.93, 3.02, 3.05]}, "next_atom_beyond_those_A": 3.73, "Voronoi_volume_A3": 17.9, "from_the_nearest_Ir_site_A": 0.04, "Bader_charge_e": 1.08}, "Ir_atom_farthest_off_a_site": {"height_A": 0.05, "neighbours_A": {"Ir": [2.4, 2.4, 2.52, 2.52, 2.53, 2.54, 2.62, 2.71, 2.73]}, "next_atom_beyond_those_A": 3.22, "Voronoi_volume_A3": 13.1, "from_the_nearest_Ir_site_A": 2.11}, "Sn_to_that_A": 4.64, "host_atoms_well_off_their_sites": 1, "over_the_lowest_form_eV": {"r²SCAN": 0.0}}, {"form": "B", "Sn": {"height_A": 0.03, "neighbours_A": {"Ir": [2.76, 2.77, 2.79, 2.82, 2.85, 2.91, 2.96, 2.96, 2.98, 3.02, 3.07, 3.14, 3.14]}, "next_atom_beyond_those_A": 3.72, "Voronoi_volume_A3": 17.9, "from_the_nearest_Ir_site_A": 0.16, "Bader_charge_e": 1.08}, "Ir_atom_farthest_off_a_site": {"height_A": 0.06, "neighbours_A": {"Ir": [2.4, 2.42, 2.53, 2.55, 2.55, 2.56, 2.63, 2.76], "Sn": [2.76]}, "next_atom_beyond_those_A": 3.17, "Voronoi_volume_A3": 13.3, "from_the_nearest_Ir_site_A": 2.1}, "Sn_to_that_A": 2.76, "host_atoms_well_off_their_sites": 1, "over_the_lowest_form_eV": {"r²SCAN": 0.2}}, {"form": "C", "Sn": {"height_A": 1.19, "neighbours_A": {"Ir": [2.53, 2.55, 2.57, 2.6, 2.7, 2.76, 2.84, 2.91, 2.93]}, "next_atom_beyond_those_A": 3.18, "Voronoi_volume_A3": 15.9, "from_the_nearest_Ir_site_A": 0.37, "Bader_charge_e": 1.11}, "Ir_atom_farthest_off_a_site": {"height_A": 0.17, "neighbours_A": {"Ir": [2.38, 2.45, 2.52, 2.58, 2.6, 2.63, 2.8, 2.83, 2.98], "Sn": [2.57]}, "next_atom_beyond_those_A": 3.43, "Voronoi_volume_A3": 13.5, "from_the_nearest_Ir_site_A": 2.04}, "Sn_to_that_A": 2.57, "host_atoms_well_off_their_sites": 1, "over_the_lowest_form_eV": {"r²SCAN": 0.38}}, {"form": "D", "Sn": {"height_A": 1.33, "neighbours_A": {"Ir": [2.53, 2.6, 2.63, 2.65, 2.67, 2.76, 2.84, 3.11]}, "next_atom_beyond_those_A": 3.25, "Voronoi_volume_A3": 17.5, "from_the_nearest_Ir_site_A": 1.07, "Bader_charge_e": 1.07}, "Ir_atom_farthest_off_a_site": {"height_A": 0.24, "neighbours_A": {"Ir": [2.37, 2.51, 2.51, 2.6, 2.62, 2.63, 2.74, 2.9, 2.97], "Sn": [2.65]}, "next_atom_beyond_those_A": 3.37, "Voronoi_volume_A3": 13.9, "from_the_nearest_Ir_site_A": 2.06}, "Sn_to_that_A": 2.65, "host_atoms_well_off_their_sites": 2, "over_the_lowest_form_eV": {"r²SCAN": 0.93}}, {"form": "E", "Sn": {"height_A": 0.05, "neighbours_A": {"Ir": [2.43, 2.44, 2.57, 2.57, 2.58, 2.58, 2.67, 2.81, 2.81]}, "next_atom_beyond_those_A": 3.2, "Voronoi_volume_A3": 13.8, "from_the_nearest_Ir_site_A": 2.11, "Bader_charge_e": 1.03}, "over_the_lowest_form_eV": {"r²SCAN": 1.06}}], "lowest_form_over_the_lowest_state_of_Sn_here_eV": {"r²SCAN": 1.88, "PBEsol": 1.88, "RPBE": 1.66}, "main_hops": [{"hop": 1, "between_forms": ["E", "C"], "atoms_that_move_A": [["Ir", 2.16], ["Sn", 2.05]], "Sn_at_the_top": {"height_A": 0.38, "neighbours_A": {"Ir": [2.44, 2.53, 2.58, 2.62, 2.63, 2.66, 2.77, 2.86, 2.86]}, "next_atom_beyond_those_A": 3.17, "Voronoi_volume_A3": 14.9, "Bader_charge_e": 1.08}, "top_over_its_two_ends_eV": {"r²SCAN": [0.54, 1.22]}, "top_over_the_lowest_form_eV": {"r²SCAN": 1.6}}, {"hop": 2, "between_forms": ["D", "C"], "atoms_that_move_A": [["Ir", 1.83], ["Sn", 1.16]], "Sn_at_the_top": {"height_A": 1.3, "neighbours_A": {"Ir": [2.5, 2.57, 2.59, 2.65, 2.71, 2.77, 2.79, 2.85]}, "next_atom_beyond_those_A": 3.16, "Voronoi_volume_A3": 16.1, "Bader_charge_e": 1.07}, "top_over_its_two_ends_eV": {"r²SCAN": [0.72, 1.27]}, "top_over_the_lowest_form_eV": {"r²SCAN": 1.65}}, {"hop": 3, "between_forms": ["E", "B"], "atoms_that_move_A": [["Ir", 2.5], ["Sn", 2.42]], "Sn_at_the_top": {"height_A": 0.04, "neighbours_A": {"Ir": [2.48, 2.48, 2.48, 2.58, 2.58, 2.89, 2.89, 2.89, 2.91]}, "next_atom_beyond_those_A": 3.46, "Voronoi_volume_A3": 15.7, "Bader_charge_e": 1.16}, "top_over_its_two_ends_eV": {"r²SCAN": [1.24, 2.1]}, "top_over_the_lowest_form_eV": {"r²SCAN": 2.3}}], "lowest_route_along_[001]": {"hops_in_a_repeat": 6, "repeat_A": {"[001]": 3.84, "[1-20]": 0.0}, "highest_hop": 2, "migration_barrier_eV": {"r²SCAN": 1.65, "PBEsol": 1.7, "RPBE": 1.56}}, "lowest_route_along_[1-20]": {"hops_in_a_repeat": 2, "repeat_A": {"[001]": 1.92, "[1-20]": 4.3}, "highest_hop": 3, "migration_barrier_eV": {"r²SCAN": 2.3, "PBEsol": 2.4, "RPBE": 2.18}}}], "result": {"in the perfect crystal": {"carried_in_r²SCAN_by": "Sn in place of Ir, with one Ir vacancy", "activation_energy_eV": {"r²SCAN": 3.88, "PBEsol": 4.21, "RPBE": 3.62}}, "along [001]": {"carried_in_r²SCAN_by": "Sn in place of Ir, with one Ir vacancy", "activation_energy_eV": {"r²SCAN": 2.78, "PBEsol": 2.98, "RPBE": 2.61}}, "along [1-20]": {"carried_in_r²SCAN_by": "Sn in place of Ir, with one Ir vacancy", "activation_energy_eV": {"r²SCAN": 3.06, "PBEsol": 3.41, "RPBE": 2.87}}, "segregation_energy_eV_negative_if_bound": {"r²SCAN": -1.0, "PBEsol": -1.1, "RPBE": -1.03}, "easiest_top_over_the_lowest_state_in_the_perfect_crystal_eV": {"r²SCAN": 1.78, "PBEsol": 1.88, "RPBE": 1.58}, "easiest_direction_less_the_perfect_crystal_eV": {"r²SCAN": -1.1, "PBEsol": -1.23, "RPBE": -1.01}, "agreement": "The methods agree on the sign. In r²SCAN, PBEsol and RPBE the activation energy is lower along the boundary. They span 0.22 eV, or 18% of the largest.", "with_the_segregation_energy_counted": {"about": "That difference plus the segregation energy is the change in the activation energy of the flux of Sn, while it's dilute and in equilibrium with the perfect crystal. A strongly bound one soon fills its sites, and then gains less.", "easiest_direction_less_the_perfect_crystal_eV": {"r²SCAN": -2.1, "PBEsol": -2.34, "RPBE": -2.04}, "agreement": "The methods agree on the sign. In r²SCAN, PBEsol and RPBE that flux has a lower activation energy along the boundary. They span 0.30 eV, or 13% of the largest."}, "log10_rates": {"about": "The common logarithm of (kT/h) exp(−E/kT), per second, with that activation energy as E. The prefactor is assumed, and entropies and correlation are left out, so it may be off by a few powers of ten.", "at_100_C": {"easiest direction": {"r²SCAN": -24.7, "PBEsol": -27.4, "RPBE": -22.4, "spread": 5.0}, "perfect crystal": {"r²SCAN": -39.5, "PBEsol": -44.0, "RPBE": -36.0, "spread": 8.0}}, "at_400_C": {"easiest direction": {"r²SCAN": -7.7, "PBEsol": -9.2, "RPBE": -6.4, "spread": 2.8}, "perfect crystal": {"r²SCAN": -15.9, "PBEsol": -18.4, "RPBE": -14.0, "spread": 4.4}}}}, "structures": {"of": "Sn in place of Ir, with one Ir vacancy, at the boundary, relaxed in r²SCAN", "cell_A": [[9.6125, 4.2988, 0.0], [0.0, 8.5976, 0.0], [0.0, 0.0, 26.6006]], "boundary_at_z_A": 13.3, "symbols": "Ir Ir Ir Ir Ir Ir Ir Ir Ir Ir Ir Ir Ir Ir Ir Ir Ir Ir Ir Ir Ir Ir Ir Ir Ir Ir Ir Ir Ir Ir Ir Ir Ir Ir Ir Ir Ir Ir Ir Ir Ir Ir Ir Ir Ir Ir Ir Ir Ir Ir Ir Ir Ir Ir Ir Ir Ir Ir Ir Ir Ir Ir Ir Ir Ir Ir Ir Ir Ir Ir Ir Ir Ir Ir Ir Ir Ir Ir Ir Ir Ir Ir Ir Ir Ir Ir Ir Ir Ir Ir Ir Ir Ir Ir Ir Ir Ir Ir Ir Ir Ir Ir Ir Ir Ir Ir Ir Ir Ir Ir Ir Ir Ir Ir Ir Ir Ir Ir Ir Ir Ir Ir Ir Ir Ir Ir Ir Ir Ir Ir Ir Ir Ir Ir Ir Ir Ir Ir Ir Ir Ir Ir Ir Ir Ir Ir Ir Ir Sn", "lowest_form_A": [[3.84, 0.48, 1.17], [3.84, 3.02, 1.84], [3.84, 3.0, 24.7], [3.84, 0.45, 25.37], [1.92, 2.21, 26.58], [5.77, 4.78, 1.17], [5.77, 7.32, 1.84], [5.77, 7.3, 24.7], [5.77, 4.75, 25.37], [3.84, 6.51, 26.58], [7.69, 9.08, 1.17], [7.69, 11.62, 1.84], [7.69, 11.59, 24.7], [7.69, 9.05, 25.37], [5.77, 10.81, 26.58], [9.61, 4.78, 1.17], [9.61, 7.32, 1.84], [9.61, 7.3, 24.7], [9.61, 4.75, 25.37], [7.69, 6.51, 26.58], [11.54, 9.08, 1.17], [11.54, 11.62, 1.84], [11.54, 11.59, 24.7], [11.54, 9.05, 25.37], [9.61, 10.81, 26.58], [1.92, 1.3, 2.76], [1.92, 3.86, 3.65], [3.84, 2.16, 4.46], [1.92, 0.44, 5.34], [1.92, 3.02, 6.25], [3.84, 1.31, 7.02], [3.84, 3.89, 7.94], [1.92, 2.18, 8.83], [3.84, 0.47, 9.61], [3.81, 3.03, 10.56], [1.92, 1.28, 11.38], [3.93, 2.06, 13.28], [1.92, 1.29, 15.16], [3.8, 3.02, 15.97], [3.84, 0.45, 16.93], [1.92, 2.17, 17.7], [3.84, 3.87, 18.6], [3.84, 1.29, 19.52], [1.92, 3.0, 20.29], [1.92, 0.41, 21.2], [3.84, 2.14, 22.08], [1.92, 3.83, 22.89], [1.92, 1.27, 23.78], [3.84, 5.6, 2.76], [3.84, 8.16, 3.65], [5.77, 6.46, 4.46], [3.85, 4.73, 5.34], [3.85, 7.31, 6.24], [5.78, 5.61, 7.04], [5.76, 8.19, 7.92], [3.85, 6.46, 8.81], [5.77, 4.76, 9.61], [5.77, 7.33, 10.49], [3.87, 5.61, 11.4], [3.87, 8.15, 12.07], [5.79, 6.39, 13.27], [3.87, 8.13, 14.47], [3.87, 5.59, 15.15], [5.77, 7.31, 16.05], [5.77, 4.73, 16.93], [3.84, 6.44, 17.73], [5.76, 8.17, 18.62], [5.78, 5.59, 19.5], [3.85, 7.29, 20.3], [3.85, 4.71, 21.2], [5.77, 6.43, 22.08], [3.84, 8.13, 22.89], [3.84, 5.58, 23.78], [5.77, 9.9, 2.75], [5.77, 12.46, 3.65], [7.69, 10.76, 4.46], [5.76, 9.03, 5.33], [5.76, 11.62, 6.24], [7.68, 9.91, 7.04], [7.69, 12.49, 7.92], [5.76, 10.77, 8.79], [7.69, 9.06, 9.61], [7.68, 11.63, 10.49], [5.77, 9.9, 11.4], [5.77, 12.44, 12.07], [7.67, 10.69, 13.27], [5.76, 12.42, 14.48], [5.77, 9.89, 15.15], [7.68, 11.61, 16.05], [7.69, 9.03, 16.93], [5.76, 10.75, 17.75], [7.69, 12.47, 18.62], [7.68, 9.89, 19.5], [5.76, 11.6, 20.3], [5.76, 9.01, 21.21], [7.69, 10.73, 22.08], [5.77, 12.43, 22.89], [5.77, 9.88, 23.79], [7.69, 5.6, 2.75], [7.69, 8.16, 3.65], [9.61, 6.46, 4.46], [7.69, 4.73, 5.34], [7.7, 7.32, 6.24], [9.62, 5.61, 7.02], [9.62, 8.19, 7.94], [7.7, 6.47, 8.79], [9.62, 4.77, 9.61], [9.65, 7.33, 10.56], [7.68, 5.6, 11.4], [7.69, 8.14, 12.07], [9.53, 6.35, 13.28], [7.7, 8.13, 14.48], [7.69, 5.59, 15.15], [9.66, 7.32, 15.97], [9.62, 4.75, 16.93], [7.7, 6.45, 17.75], [9.62, 8.17, 18.6], [9.62, 5.59, 19.51], [7.7, 7.3, 20.3], [7.69, 4.71, 21.21], [9.61, 6.44, 22.08], [7.69, 8.14, 22.89], [7.69, 5.58, 23.79], [9.61, 9.9, 2.76], [9.61, 12.46, 3.65], [11.54, 10.75, 4.48], [9.61, 9.03, 5.34], [9.61, 11.61, 6.24], [11.54, 9.9, 7.05], [11.54, 12.49, 7.93], [9.61, 10.76, 8.81], [11.54, 9.06, 9.67], [11.53, 11.6, 10.52], [9.59, 9.91, 11.4], [9.59, 12.45, 12.07], [11.54, 10.77, 13.3], [9.59, 12.43, 14.47], [9.59, 9.89, 15.15], [11.54, 11.58, 16.01], [11.54, 9.03, 16.86], [9.61, 10.74, 17.73], [11.54, 12.47, 18.62], [11.54, 9.88, 19.49], [9.61, 11.59, 20.3], [9.61, 9.01, 21.2], [11.54, 10.73, 22.06], [9.61, 12.43, 22.89], [9.61, 9.87, 23.78], [1.92, 3.84, 12.94]], "top_of_the_easiest_route_A": [[3.84, 0.48, 1.17], [3.84, 3.02, 1.84], [3.84, 3.0, 24.7], [3.84, 0.45, 25.37], [1.92, 2.21, 26.58], [5.77, 4.78, 1.17], [5.77, 7.32, 1.84], [5.77, 7.3, 24.7], [5.77, 4.75, 25.37], [3.84, 6.51, 26.58], [7.69, 9.08, 1.17], [7.69, 11.62, 1.84], [7.69, 11.59, 24.7], [7.69, 9.05, 25.37], [5.77, 10.81, 26.58], [9.61, 4.78, 1.17], [9.61, 7.32, 1.84], [9.61, 7.3, 24.7], [9.61, 4.75, 25.37], [7.69, 6.51, 26.58], [11.54, 9.08, 1.17], [11.54, 11.62, 1.84], [11.54, 11.59, 24.7], [11.54, 9.05, 25.37], [9.61, 10.81, 26.58], [1.92, 1.29, 2.77], [1.93, 3.85, 3.66], [3.85, 2.15, 4.46], [1.92, 0.43, 5.35], [1.92, 3.01, 6.22], [3.85, 1.3, 7.04], [3.84, 3.89, 7.92], [1.92, 2.13, 8.79], [3.86, 0.48, 9.58], [3.86, 2.99, 10.5], [1.92, 4.0, 12.08], [4.0, 2.2, 13.38], [1.92, 3.84, 14.48], [1.93, 1.29, 15.08], [3.86, 3.01, 16.04], [3.84, 0.44, 16.84], [1.93, 2.15, 17.72], [3.85, 3.88, 18.62], [3.85, 1.29, 19.48], [1.93, 3.0, 20.29], [1.92, 0.42, 21.2], [3.85, 2.13, 22.07], [1.92, 3.84, 22.89], [1.92, 1.28, 23.78], [3.84, 5.6, 2.76], [3.85, 8.15, 3.65], [5.76, 6.45, 4.46], [3.85, 4.73, 5.34], [3.84, 7.3, 6.26], [5.76, 5.6, 7.03], [5.76, 8.17, 7.94], [3.8, 6.47, 8.88], [5.78, 4.74, 9.62], [5.65, 7.31, 10.62], [3.96, 5.43, 11.44], [2.82, 7.6, 11.36], [5.8, 6.38, 13.29], [3.83, 8.13, 14.19], [3.87, 5.61, 15.11], [5.73, 7.32, 15.98], [5.76, 4.76, 16.95], [3.84, 6.47, 17.72], [5.76, 8.18, 18.6], [5.77, 5.6, 19.52], [3.84, 7.3, 20.29], [3.85, 4.72, 21.21], [5.77, 6.44, 22.08], [3.85, 8.14, 22.88], [3.84, 5.58, 23.79], [5.77, 9.89, 2.76], [5.76, 12.45, 3.65], [7.69, 10.75, 4.46], [5.77, 9.03, 5.34], [5.78, 11.61, 6.24], [7.69, 9.9, 7.02], [7.69, 12.47, 7.91], [5.78, 10.74, 8.79], [7.68, 9.03, 9.6], [7.73, 11.59, 10.48], [5.82, 9.88, 11.4], [5.85, 12.38, 12.07], [7.73, 10.68, 13.26], [5.81, 12.48, 14.49], [5.79, 9.89, 15.11], [7.71, 11.62, 16.04], [7.69, 9.05, 16.95], [5.77, 10.75, 17.73], [7.7, 12.48, 18.61], [7.7, 9.89, 19.52], [5.77, 11.6, 20.29], [5.77, 9.01, 21.2], [7.69, 10.74, 22.08], [5.77, 12.43, 22.89], [5.77, 9.88, 23.78], [7.69, 5.6, 2.75], [7.69, 8.15, 3.65], [9.61, 6.45, 4.45], [7.68, 4.73, 5.34], [7.68, 7.31, 6.24], [9.6, 5.6, 7.04], [9.62, 8.17, 7.92], [7.67, 6.45, 8.8], [9.58, 4.72, 9.58], [9.62, 7.29, 10.48], [7.72, 5.56, 11.41], [7.67, 8.1, 12.05], [9.49, 6.46, 13.35], [7.69, 8.17, 14.47], [7.7, 5.6, 15.14], [9.61, 7.32, 16.05], [9.62, 4.75, 16.91], [7.68, 6.46, 17.73], [9.62, 8.18, 18.62], [9.61, 5.6, 19.51], [7.69, 7.3, 20.29], [7.69, 4.72, 21.2], [9.61, 6.44, 22.08], [7.69, 8.14, 22.89], [7.69, 5.58, 23.79], [9.61, 9.9, 2.75], [9.61, 12.46, 3.65], [11.53, 10.76, 4.46], [9.61, 9.02, 5.33], [9.62, 11.6, 6.23], [11.54, 9.91, 7.02], [11.52, 12.48, 7.95], [9.63, 10.74, 8.78], [11.52, 9.03, 9.59], [9.6, 9.82, 11.35], [9.81, 12.26, 11.95], [11.49, 10.65, 13.45], [9.6, 12.46, 14.4], [9.58, 9.89, 15.16], [11.55, 11.61, 15.98], [11.54, 9.06, 16.94], [9.63, 10.76, 17.74], [11.54, 12.48, 18.6], [11.54, 9.89, 19.52], [9.62, 11.6, 20.3], [9.62, 9.02, 21.21], [11.54, 10.74, 22.08], [9.61, 12.44, 22.89], [9.61, 9.88, 23.79], [1.99, 1.38, 11.83]]}, "run_times": ["search for forms and paths on the learned potential PET-MAD, 32 runs (107 to 151 atoms): 2 to 4,527 s each on 8 vCPUs (AMD EPYC, Intel Xeon).", "search for forms and paths on the learned potential PET-MAD, 2 runs (149 to 151 atoms): 5,779 to 5,801 s each on 16 vCPUs (AMD EPYC).", "force constants on the learned potential PET-MAD, from which DFT's optimiser starts, 32 runs (149 to 151 atoms): 41 to 194 s each on 8 vCPUs (AMD EPYC, Intel Xeon).", "r²SCAN relaxations of forms, paths and saddles in the DFT code, 39 runs (149 to 151 atoms): 17 to 240 s each on one H100.", "r²SCAN single point, with a search for lower electronic states, in the DFT code, 25 runs (107 to 151 atoms): 47 to 91 s each on one H100.", "PBEsol stresses of the perfect crystal, for its lattice, in the DFT code (1 atoms): 5 s on 16 vCPUs (AMD EPYC).", "PBEsol single point, with a search for lower electronic states, in the DFT code, 9 runs (149 to 151 atoms): 23 to 32 s each on one H100.", "RPBE stresses of the perfect crystal, for its lattice, in the DFT code (1 atoms): 5 s on 16 vCPUs (AMD EPYC).", "RPBE single point, with a search for lower electronic states, in the DFT code, 9 runs (149 to 151 atoms): 25 to 44 s each on one H100.", "r²SCAN single point, with a search for lower electronic states, in the DFT code, 2 runs (108 to 150 atoms): 49 to 64 s each on one H200.", "PBEsol single point, with a search for lower electronic states, in the DFT code (150 atoms): 23 s on one H200.", "RPBE single point, with a search for lower electronic states, in the DFT code (150 atoms): 28 s on one H200.", "r²SCAN relaxations of forms, paths and saddles in the DFT code, 5 runs (107 to 108 atoms): 376 to 874 s each on 8 vCPUs (AMD EPYC 9755).", "PBEsol single point, with a search for lower electronic states, in the DFT code, 4 runs (107 to 108 atoms): 214 to 252 s each on 8 vCPUs (AMD EPYC, AMD EPYC 9755).", "RPBE single point, with a search for lower electronic states, in the DFT code, 4 runs (107 to 108 atoms): 233 to 444 s each on 8 vCPUs (AMD EPYC, AMD EPYC 9755)."]}